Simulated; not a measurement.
{"series": "Adsorption of HF on hydroxylated (0001) faces of semiconductors", "what_changes": "the compound", "about": "These values are gathered from the members' own records, and the series may have further members that aren't given here. A pair of members is compared in the methods that have both. The methods disagree on it if two put it in opposite orders, each by more than any stated margin, and it's otherwise too close to tell if one is within that margin. Signs are counted likewise. A percentage is null where the mean size is within the margin. Agreement between methods doesn't show that they're right.", "quantities": [{"quantity": "adsorption energy, in eV", "methods_and_checks": ["Plane-wave PAW DFT, with one adsorbate in a periodic slab's cell. A learned potential proposed the poses, r²SCAN+rVV10 relaxed the best, and the other functionals took its lowest structure, which they relaxed again on metals and left as it was elsewhere, so another form may be lower in them. Each value is for the lowest structure found in which the adsorbate stays whole, counted from the clean slab and the free adsorbate, and is negative for binding. A member that reacted in every start, or in effect in its lowest structure, is missing. Reactions weren't searched for and no barrier was calculated, so a member with no remark on a lower product may be only metastable too. Members can also differ in their cell, as each one's coverage shows, and unlike surfaces in their slab's thickness and in how fully they're ended."], "members": [{"member": "4H-SiC(0001), with one OH on each top Si atom", "note": "1.0 per nm²; hydrogen-bonded; its class is unchecked against measurements", "r²SCAN+rVV10": -0.53, "rev-vdW-DF2": -0.48, "RPBE-D3": -0.36, "HSE06-D3": -0.47, "ωB97M-V": -0.43}, {"member": "AlN(0001), with OH on three in four of the top Al atoms and H₂O on the rest", "note": "1.0 per nm²; hydrogen-bonded; counted from a metastable form of the clean slab; the search also met a lower product of a reaction, at -0.97 eV in r²SCAN+rVV10; its class is unchecked against measurements", "r²SCAN+rVV10": -0.94, "rev-vdW-DF2": -0.89, "RPBE-D3": -0.7, "HSE06-D3": -0.89, "ωB97M-V": -0.78}, {"member": "GaN(0001), with OH on three in four of the top Ga atoms and H₂O on the rest", "note": "1.0 per nm²; H bonded to the surface's O at 1.26 Å, hydrogen-bonded; counted from a metastable form of the clean slab; its class is unchecked against measurements", "r²SCAN+rVV10": -0.96, "rev-vdW-DF2": -0.9, "RPBE-D3": -0.71, "HSE06-D3": -0.9, "ωB97M-V": -0.8}, {"member": "hydroxylated wurtzite ZnO(0001), with 5.6 bridging OH per nm²", "note": "0.9 per nm²; H partly bonded to the surface's Zn at 2.20 Å, hydrogen-bonded; the search also met a lower product of a reaction, at -1.71 eV in r²SCAN+rVV10; its class is unchecked against measurements", "r²SCAN+rVV10": -0.57, "rev-vdW-DF2": -0.38, "RPBE-D3": -0.37, "HSE06-D3": -0.46, "ωB97M-V": -0.46}], "agreement": {"margin": 0.05, "all methods": {"on_each_member's_sign": {"agree": 4, "disagree": 0}, "on_each_pair's_order": {"agree": 4, "disagree": 0, "too_close_to_tell": 2}}, "rev-vdW-DF2 against r²SCAN+rVV10": {"on_each_member's_sign": {"agree": 4, "disagree": 0}, "on_each_pair's_order": {"agree": 4, "disagree": 0, "too_close_to_tell": 2}, "mean_difference": 0.0875, "mean_absolute_difference_as_percent_of_the_mean_size": 11.7, "mean_absolute_difference_in_changes_between_members_as_percent_of_their_mean_size": 25.9}, "RPBE-D3 against r²SCAN+rVV10": {"on_each_member's_sign": {"agree": 4, "disagree": 0}, "on_each_pair's_order": {"agree": 4, "disagree": 0, "too_close_to_tell": 2}, "mean_difference": 0.215, "mean_absolute_difference_as_percent_of_the_mean_size": 28.7, "mean_absolute_difference_in_changes_between_members_as_percent_of_their_mean_size": 16.9}, "HSE06-D3 against r²SCAN+rVV10": {"on_each_member's_sign": {"agree": 4, "disagree": 0}, "on_each_pair's_order": {"agree": 4, "disagree": 0, "too_close_to_tell": 2}, "mean_difference": 0.07, "mean_absolute_difference_as_percent_of_the_mean_size": 9.3, "mean_absolute_difference_in_changes_between_members_as_percent_of_their_mean_size": 10.8}, "ωB97M-V against r²SCAN+rVV10": {"on_each_member's_sign": {"agree": 4, "disagree": 0}, "on_each_pair's_order": {"agree": 4, "disagree": 0, "too_close_to_tell": 2}, "mean_difference": 0.132, "mean_absolute_difference_as_percent_of_the_mean_size": 17.7, "mean_absolute_difference_in_changes_between_members_as_percent_of_their_mean_size": 13.9}}}]}